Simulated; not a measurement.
{"formula": "Fr4CuSi2O7", "space_group": "P-1", "property": "magnetic ground state among collinear orders", "method": {"name": "r²SCAN", "program": "dft", "known_error": "On insulators without a U in our tests, it told rightly whether a magnet has a net moment or is an antiferromagnet in 124 of 135, missed measured ordered moments by 0.4 μB on average, and gave an order to 9 of 22 that really have none."}, "notes": ["The moments are spins alone, and a site's is that within a sphere whose radius is about 0.4 of its atom's shortest bond.", "A label such as O3 counts that element's sites, in the structure's order.", "The values with spin–orbit coupling rest on a further run, with no atom moved and the spins started along c. All the others leave it out.", "Nearly all the compounds of Fr from which the hull is built are copies of like elements' compounds, so a missing competing phase is likelier than usual."], "caution": "Some of these results are doubtful; see the notes after them.", "values": {"magnetic_order": "antiferromagnetic", "kind_of_order_is_decided_in_this_method": true, "net_moment_μB_per_formula_unit": 0.0, "site_moments_μB": {"Cu": [0.61, -0.61], "O3": [0.09, -0.09], "O4": [0.08, -0.08]}, "with_spin_orbit": {"sizes_of_spin_moments_μB": {"Cu": 0.61}}, "without_it_on_the_same_k_points": {"sizes_of_spin_moments_μB": {"Cu": 0.61}}, "list_of_orders": [{"order": "the ground state's order (spins opposed in none of the Cu–Cu pairs at 6.62 Å, all at 7.52 Å and none at 7.71 Å)", "energy_meV_per_magnetic_atom": -0.6}, {"order": "spins opposed in none of the Cu–Cu pairs at 6.62 Å, all at 7.52 Å and all at 7.71 Å", "energy_meV_per_magnetic_atom": -0.5}, {"order": "spins opposed in all of the Cu–Cu pairs at 6.62 Å, none at 7.52 Å and all at 7.71 Å", "energy_meV_per_magnetic_atom": -0.4}, {"order": "spins opposed in all of the Cu–Cu pairs at 6.62 Å, all at 7.52 Å and all at 7.71 Å", "energy_meV_per_magnetic_atom": -0.3}, {"order": "parallel spins", "energy_meV_per_magnetic_atom": 0}]}, "structure": {"cell": {"a": 6.621, "b": 7.708, "c": 7.524, "alpha": 105.98, "beta": 109.27, "gamma": 110.32}, "sites": [["Fr", "2i", 0.2818, 0.7659, 0.7289], ["Fr", "2i", 0.3927, 0.6209, 0.226], ["Cu", "1a", 0, 0, 0], ["Si", "2i", 0.0094, 0.1323, 0.7213], ["O", "1b", 0, 0, 0.5], ["O", "2i", 0.0395, 0.3506, 0.7326], ["O", "2i", 0.2247, 0.0075, 0.2558], ["O", "2i", 0.2336, 0.1508, 0.9205]], "relaxed_in": "r²SCAN", "starting_structure": "a guess, made by putting other elements into another crystal's structure, with its cell estimated from like compounds, by learned potentials and a fit to DFT's volumes"}, "ground_state": {"method": "r²SCAN", "program": "dft", "energy_above_hull_meV_per_atom": 0}, "notes_on_the_results": {"notes": ["By their coarse meshes of k-points, the list's energies can be several meV off.", "The lowest orders that were compared lie within 1 meV per magnetic atom of each other, so in this method the crystal would order only below about 10 K, if at all, unless other pairs of spins couple more strongly.", "Spins are parallel out to 6.62 Å, and opposed in all of the Cu–Cu pairs at 7.52 Å and in half at 7.71 Å. The spins form alternating (001) layers, 6.4 Å apart. With its spins parallel, the net moment is 1.00 μB per formula unit, which counts the spin outside the spheres too.", "This is the lowest state found from nine collinear starts. The list's distances and energies, per Cu, are from rougher runs with fewer k-points, on the structure relaxed from parallel spins. With the full k-points, and relaxed only where that promised a gain, this state lies 0.5 meV per Cu below parallel spins. Relaxing this order promised next to no gain, so its structure is the one to which the parallel start relaxed. The list leaves out further states, from −0.3 up.", "Without a U, the gap in r²SCAN of a compound with moments on an open d shell can be several times too narrow."]}}